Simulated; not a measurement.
{"material": "P6₃/mmc BN(0001) on F-43m ZnTe(110)", "family": "junctions of semiconductors and insulators", "design": {"substrate": "ZnTe", "film": "BN", "fit": 1}, "method": "One abrupt interface between two stoichiometric slabs in vacuum, at 0 K, with the film strained to the substrate. Indices are on the axes of each space group's standard setting. Each crystal was relaxed beforehand in r²SCAN+rVV10 in VASP. The learned potential PET-MAD ranked its faces and endings, and with D3 chose the arrangement, and but for magnetic metals and some other magnets set the film's thinning and inner displacements and each slab's far face, which DFT holds as they are. r²SCAN+rVV10 in our DFT code (PAW, 480 eV, dipole correction) relaxed up to 6 Å on each side of the interface, and the same atoms of each slab alone, for up to three pairs of endings. The values are those of the pair with the highest work of separation less the cost of its two cuts, which is the potential's less what the bare slabs gain in DFT. Band edges are those of the unstrained bulk crystals in HSE06, plus any spin–orbit shift from r²SCAN in VASP, lined up by the atoms' potentials in each slab's middle, and followed to the interface along any field there.", "check_against_measurements": {"summary": "The valence offsets were compared with published measurements on 103 pairs, whatever face was measured, and the conduction offsets on 40, many of them derived from measured gaps. They were 0.91 and 0.93 eV off (root mean square). Half of the valence offsets were within 0.38 eV, but 19 missed by over 1 eV, and the worst by 3.9 eV. Sorted afterwards, those with a face that is said to be made neutral by a partly filled plane, or with a warning of a field, did no better than predicting no change, and those with a gap of over 6 eV were about 1.2 eV off. The work and the dipole are unchecked. About a fifth of the library was added after this comparison: most of its magnets, ordered alloys and semimetals, every crystal of over 24 atoms, and those with Pr, Nd or a noble gas.", "properties": {"valence offset": {"bar": "missed, with a mean error in a change of 0.92 eV, against a bar of 0.35 and 1.76 for predicting no change", "least_change_taken_as_resolved": "0.95 eV"}, "conduction offset": {"bar": "missed, with a mean error in a change of 0.70 eV, against a bar of 0.35 and 1.42 for predicting no change", "least_change_taken_as_resolved": "0.95 eV"}}}, "known_limit": "Our DFT code often warns that a k-mesh, which is shifted off Γ, lacks the crystal's symmetry. For 107 bulk crystals with that warning, the HSE06 gaps were within 0.1 eV of VASP's. Its effect on the slabs is untested.", "warnings": ["Nothing tests how far the two crystals would react in time, or whether this interface could be grown. Other faces, endings or oxygen contents can give very different values."], "substrate": {"formula": "ZnTe", "space_group": "F-43m", "lattice_lengths_A": [6.085, 6.085, 6.085], "face": "(110)", "cells_in_the_ending": 1, "outer_planes_before_relaxing": "ZnTe, ZnTe at 2.2 Å", "on_the_relaxed_bare_face": "each element's outermost atom lies at a depth of 0.0 Å for Te and 0.7 Å for Zn", "hse06_gap_eV": 2.03, "r2scan_rvv10_gap_without_spin_orbit_coupling_eV": 1.83, "spin_orbit_coupling_included": true, "bare_ionisation_energy_eV": 5.37, "bare_electron_affinity_eV": 3.34}, "film": {"formula": "BN", "space_group": "P6_3/mmc", "lattice_lengths_A": [2.502, 2.502, 6.471], "face": "(0001)", "cells_in_the_ending": 1, "outer_planes_before_relaxing": "BN, BN at 3.2 Å", "on_the_relaxed_bare_face": "each element's outermost atom lies at a depth of 0.0 Å for N and 0.0 Å for B", "note": "The lattice lengths are the unstrained crystal's, and the bare levels the strained film's.", "hse06_gap_eV": 5.52, "r2scan_rvv10_gap_without_spin_orbit_coupling_eV": 4.72, "spin_orbit_coupling_included": false, "bare_ionisation_energy_eV": 6.43, "bare_electron_affinity_eV": 0.91}, "fit": "10 cells of BN(0001) on 2 of ZnTe(110), with [1-100] along [1-10], in 52.4 Å² and 156 atoms; the film is strained by −0.7% and −2.7% in the plane and −1.1% along its normal", "values": {"valence_offset_eV": -1.21, "conduction_offset_eV": 2.27, "work_of_separation_J_per_m2": 0.22, "shortest_distance_across_A": 3.63, "interface_dipole_eV": -0.16, "alignment": "straddling (type I), with the lower conduction edge in ZnTe and the higher valence edge in ZnTe"}, "standard_errors": {}, "definitions": {"valence_offset_eV": "The film's valence edge less the substrate's.", "conduction_offset_eV": "The film's conduction edge less the substrate's.", "work_of_separation_J_per_m2": "The energy to part the interface into two relaxed slabs, with the film still strained.", "shortest_distance_across_A": "The shortest distance between an atom of the substrate and one of the film.", "interface_dipole_eV": "How far joining raises the film's levels against the substrate's, from where a common vacuum level puts them."}, "search": ["the learned potential PET-MAD, with D3's dispersion, relaxed 32 placings, and has a work of separation of 0.23 J/m² for this one", "ZnTe ends, before relaxing and in one cell of its face, in ZnTe, ZnTe at 2.2 Å", "BN ends, before relaxing and in one cell of its face, in BN, BN at 3.2 Å"], "other_endings": [], "bonding": "shortest distance across 3.63 Å (N–Te, the film's atom first); contacts within 1.17 times their covalent radii and 0.7 Å of both atoms' shortest: none", "structure": {"cell_A": [[4.303, 0.0, 0.0], [0.0, 12.171, 0.0], [0.0, 0.0, 51.2]], "symbols": "Zn Te Zn Te Zn Te Zn Te Zn Te Zn Te Zn Te Zn Te Zn Te Zn Te Zn Te Zn Te Zn Te Zn Te Zn Te Zn Te Zn Te Zn Te B N B N B N B N B N B N B N B N B N B N B N B N B N B N B N B N B N B N B N B N B N B N B N B N B N B N B N B N B N B N B N B N B N B N B N B N B N B N B N B N B N B N B N B N B N B N B N B N B N B N B N B N B N B N B N B N B N B N B N B N", "substrate_atoms": 36, "positions_from_the_learned_potential_A": [[4.3, 11.7, 7.46], [2.15, 4.4, 6.74], [2.15, 3.06, 9.0], [4.3, 1.53, 9.1], [0.0, 6.07, 11.25], [2.15, 4.55, 11.2], [2.15, 3.04, 13.37], [0.0, 1.52, 13.37], [0.0, 0.0, 15.52], [2.15, 4.56, 15.52], [2.15, 3.04, 17.67], [0.0, 1.52, 17.67], [4.3, 12.16, 19.8], [2.15, 4.54, 19.84], [2.14, 3.06, 22.05], [4.3, 1.53, 21.95], [4.29, 11.72, 23.6], [2.15, 4.43, 24.29], [4.3, 5.62, 7.46], [2.15, 10.49, 6.74], [2.15, 9.14, 9.0], [4.3, 7.61, 9.1], [0.0, 12.16, 11.25], [2.15, 10.63, 11.2], [2.15, 9.13, 13.37], [0.0, 7.61, 13.37], [0.0, 6.09, 15.52], [2.15, 10.65, 15.52], [2.15, 9.13, 17.67], [0.0, 7.61, 17.67], [4.3, 6.07, 19.79], [2.15, 10.64, 19.84], [2.15, 9.15, 22.04], [4.3, 7.62, 21.93], [4.3, 5.64, 23.58], [2.14, 10.49, 24.3], [1.57, 11.92, 44.46], [0.85, 0.96, 44.46], [0.86, 0.95, 41.16], [1.58, 11.91, 41.16], [1.58, 11.92, 37.86], [0.85, 0.97, 37.86], [0.85, 0.97, 34.66], [1.58, 11.92, 34.66], [1.59, 11.92, 31.04], [0.87, 0.97, 30.89], [0.86, 0.98, 27.42], [1.58, 11.92, 27.56], [1.57, 2.18, 44.46], [0.85, 3.4, 44.46], [0.86, 3.39, 41.16], [1.58, 2.17, 41.16], [1.58, 2.19, 37.86], [0.85, 3.4, 37.86], [0.85, 3.4, 34.66], [1.58, 2.19, 34.66], [1.59, 2.19, 30.92], [0.87, 3.41, 31.05], [0.86, 3.43, 27.6], [1.58, 2.21, 27.41], [3.72, 0.96, 44.46], [3.0, 2.18, 44.46], [3.01, 2.17, 41.16], [3.73, 0.95, 41.16], [3.73, 0.97, 37.86], [3.0, 2.19, 37.86], [3.01, 2.19, 34.66], [3.73, 0.97, 34.66], [3.74, 0.97, 30.91], [3.02, 2.19, 30.89], [3.01, 2.21, 27.42], [3.73, 0.98, 27.37], [1.57, 4.61, 44.46], [0.85, 5.83, 44.46], [0.86, 5.82, 41.16], [1.58, 4.6, 41.16], [1.58, 4.62, 37.86], [0.85, 5.84, 37.86], [0.85, 5.84, 34.66], [1.58, 4.62, 34.66], [1.59, 4.62, 31.26], [0.87, 5.83, 31.46], [0.86, 5.84, 28.08], [1.58, 4.63, 27.87], [3.72, 3.4, 44.46], [3.0, 4.61, 44.46], [3.01, 4.6, 41.16], [3.73, 3.39, 41.16], [3.73, 3.4, 37.86], [3.0, 4.62, 37.86], [3.01, 4.62, 34.66], [3.73, 3.4, 34.66], [3.74, 3.41, 31.06], [3.02, 4.62, 31.27], [3.01, 4.63, 27.85], [3.73, 3.43, 27.59], [1.57, 7.05, 44.46], [0.85, 8.26, 44.46], [0.86, 8.25, 41.16], [1.58, 7.04, 41.16], [1.58, 7.05, 37.86], [0.85, 8.27, 37.86], [0.85, 8.27, 34.66], [1.58, 7.05, 34.66], [1.59, 7.05, 31.54], [0.87, 8.28, 31.56], [0.86, 8.29, 28.2], [1.58, 7.06, 28.25], [3.72, 5.83, 44.46], [3.0, 7.05, 44.46], [3.01, 7.04, 41.16], [3.73, 5.82, 41.16], [3.73, 5.84, 37.86], [3.0, 7.05, 37.86], [3.01, 7.05, 34.66], [3.73, 5.84, 34.66], [3.74, 5.83, 31.44], [3.02, 7.05, 31.56], [3.01, 7.06, 28.21], [3.73, 5.84, 28.09], [1.57, 9.48, 44.46], [0.85, 10.7, 44.46], [0.86, 10.69, 41.16], [1.58, 9.47, 41.16], [1.58, 9.49, 37.86], [0.85, 10.71, 37.86], [0.85, 10.7, 34.66], [1.58, 9.49, 34.66], [1.59, 9.5, 31.43], [0.87, 10.71, 31.25], [0.86, 10.72, 27.8], [1.58, 9.51, 28.06], [3.72, 8.26, 44.46], [3.0, 9.48, 44.46], [3.01, 9.47, 41.16], [3.73, 8.26, 41.16], [3.73, 8.27, 37.86], [3.0, 9.49, 37.86], [3.01, 9.49, 34.66], [3.73, 8.27, 34.66], [3.74, 8.28, 31.54], [3.02, 9.5, 31.45], [3.01, 9.51, 28.04], [3.73, 8.29, 28.23], [3.72, 10.7, 44.46], [3.0, 11.92, 44.46], [3.01, 11.91, 41.16], [3.73, 10.69, 41.16], [3.73, 10.71, 37.86], [3.0, 11.92, 37.86], [3.01, 11.92, 34.66], [3.73, 10.7, 34.66], [3.74, 10.71, 31.25], [3.02, 11.92, 31.03], [3.01, 11.93, 27.56], [3.73, 10.72, 27.8]], "relaxed_positions_A": [[4.3, 11.7, 7.46], [2.15, 4.4, 6.74], [2.15, 3.06, 9.0], [4.3, 1.53, 9.1], [0.0, 6.07, 11.25], [2.15, 4.55, 11.2], [2.15, 3.04, 13.37], [0.0, 1.52, 13.37], [0.0, 0.0, 15.52], [2.15, 4.56, 15.52], [2.15, 3.04, 17.67], [0.0, 1.52, 17.67], [4.29, 12.17, 19.81], [2.14, 4.54, 19.85], [2.13, 3.07, 22.07], [4.28, 1.52, 21.97], [4.27, 11.72, 23.64], [2.13, 4.44, 24.3], [4.3, 5.62, 7.46], [2.15, 10.49, 6.74], [2.15, 9.14, 9.0], [4.3, 7.61, 9.1], [0.0, 12.16, 11.25], [2.15, 10.63, 11.2], [2.15, 9.13, 13.37], [0.0, 7.61, 13.37], [0.0, 6.09, 15.52], [2.15, 10.65, 15.52], [2.15, 9.13, 17.67], [0.0, 7.61, 17.67], [4.29, 6.07, 19.8], [2.14, 10.64, 19.84], [2.13, 9.16, 22.05], [4.28, 7.63, 21.93], [4.28, 5.66, 23.58], [2.12, 10.47, 24.31], [1.6, 11.92, 44.38], [0.88, 0.96, 44.37], [0.88, 0.95, 41.07], [1.61, 11.91, 41.07], [1.6, 11.92, 37.77], [0.88, 0.97, 37.77], [0.88, 0.97, 34.57], [1.6, 11.92, 34.57], [1.56, 11.92, 31.03], [0.84, 0.96, 30.88], [0.89, 0.98, 27.46], [1.61, 11.93, 27.6], [1.6, 2.18, 44.38], [0.88, 3.4, 44.37], [0.88, 3.39, 41.07], [1.61, 2.17, 41.07], [1.6, 2.19, 37.77], [0.88, 3.4, 37.77], [0.88, 3.4, 34.57], [1.6, 2.19, 34.57], [1.57, 2.19, 30.92], [0.84, 3.41, 31.05], [0.89, 3.43, 27.65], [1.61, 2.21, 27.45], [3.75, 0.96, 44.38], [3.03, 2.18, 44.37], [3.03, 2.17, 41.07], [3.76, 0.95, 41.07], [3.75, 0.97, 37.77], [3.03, 2.19, 37.77], [3.03, 2.19, 34.57], [3.76, 0.97, 34.57], [3.72, 0.97, 30.91], [2.99, 2.19, 30.89], [3.04, 2.21, 27.47], [3.76, 0.98, 27.4], [1.6, 4.62, 44.38], [0.88, 5.83, 44.37], [0.88, 5.82, 41.07], [1.61, 4.61, 41.07], [1.6, 4.62, 37.77], [0.88, 5.84, 37.77], [0.88, 5.84, 34.57], [1.6, 4.62, 34.57], [1.57, 4.62, 31.24], [0.84, 5.83, 31.41], [0.89, 5.84, 28.11], [1.61, 4.63, 27.92], [3.75, 3.4, 44.38], [3.03, 4.62, 44.37], [3.03, 4.61, 41.07], [3.76, 3.39, 41.07], [3.75, 3.41, 37.77], [3.03, 4.62, 37.77], [3.03, 4.62, 34.57], [3.76, 3.4, 34.57], [3.72, 3.41, 31.05], [2.99, 4.61, 31.25], [3.04, 4.63, 27.89], [3.76, 3.43, 27.63], [1.6, 7.05, 44.38], [0.88, 8.27, 44.37], [0.88, 8.26, 41.07], [1.61, 7.04, 41.07], [1.6, 7.06, 37.77], [0.88, 8.27, 37.77], [0.88, 8.27, 34.57], [1.6, 7.06, 34.57], [1.57, 7.05, 31.48], [0.84, 8.28, 31.49], [0.89, 8.3, 28.22], [1.61, 7.07, 28.25], [3.75, 5.83, 44.38], [3.03, 7.05, 44.37], [3.03, 7.04, 41.07], [3.76, 5.82, 41.07], [3.75, 5.84, 37.77], [3.03, 7.06, 37.77], [3.03, 7.06, 34.57], [3.76, 5.84, 34.57], [3.72, 5.83, 31.4], [3.0, 7.05, 31.49], [3.04, 7.07, 28.23], [3.76, 5.84, 28.12], [1.6, 9.48, 44.38], [0.88, 10.7, 44.37], [0.88, 10.69, 41.07], [1.61, 9.47, 41.07], [1.6, 9.49, 37.77], [0.88, 10.71, 37.77], [0.88, 10.71, 34.57], [1.6, 9.49, 34.57], [1.57, 9.5, 31.38], [0.84, 10.71, 31.23], [0.89, 10.72, 27.84], [1.61, 9.52, 28.1], [3.75, 8.27, 44.38], [3.03, 9.48, 44.37], [3.03, 9.47, 41.07], [3.76, 8.26, 41.07], [3.75, 8.27, 37.77], [3.03, 9.49, 37.77], [3.03, 9.49, 34.57], [3.76, 8.27, 34.57], [3.72, 8.27, 31.47], [3.0, 9.5, 31.4], [3.04, 9.52, 28.07], [3.76, 8.3, 28.24], [3.75, 10.7, 44.38], [3.03, 11.92, 44.37], [3.03, 11.91, 41.07], [3.76, 10.69, 41.07], [3.75, 10.71, 37.77], [3.03, 11.92, 37.77], [3.03, 11.92, 34.57], [3.76, 10.71, 34.57], [3.72, 10.71, 31.22], [2.99, 11.92, 31.02], [3.04, 11.93, 27.59], [3.76, 10.73, 27.84]], "largest_force_eV_per_A": 0.073}, "run_times": ["structure search with the learned potential PET-MAD and D3 (156 atoms): 653 s on 16 vCPUs (AMD EPYC).", "r²SCAN+rVV10 potentials and edges of a bulk crystal in our DFT code, 2 runs (2 to 4 atoms): 3 to 4 s each on 16 vCPUs (AMD EPYC).", "HSE06 band edges of a bulk crystal in our DFT code, 2 runs (2 to 4 atoms): 4 to 26 s each on 16 vCPUs (AMD EPYC, Intel Xeon).", "r²SCAN+rVV10 relaxation of a slab in our DFT code, 3 runs (36 to 156 atoms): 51 to 566 s each on 16 vCPUs (Intel Xeon).", "r²SCAN+rVV10 single point of a slab in our DFT code, 3 runs (36 to 156 atoms): 27 to 482 s each on 16 vCPUs (AMD EPYC, Intel Xeon)."]}